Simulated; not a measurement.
{"property": "how strain changes a point defect's energies", "host": "wurtzite GaN", "formula": "GaN", "defect": "In on a site of Ga paired with a vacancy of N", "symbol": "In_Ga–v_N", "method": "Plane-wave PAW DFT, in a supercell of 300 sites with one k-point at Γ, Gaussian smearing of 0.01 eV and no symmetry, at 0 K and without vibrations, dispersion or spin–orbit coupling. Each charge starts from its own lowest site, structure and spin, which a search of many sites, rebonded shapes and random moves had found in r²SCAN and HSE06, without strain and with an older build. HSE06 relaxed the atoms to 0.005 eV/Å without strain, and to 0.01 at each strain of the series. DD-r²SCAN and r²SCAN each moved the atoms again, without strain. Each method has its own lattice and elastic constants, and its cutoff's middle is 510 eV in HSE06, 570 eV in DD-r²SCAN and 570 eV in r²SCAN. DD-r²SCAN is a dielectric-dependent global hybrid on r²SCAN, whose 18.4% of exact exchange is the inverse of r²SCAN's optical permittivity. G₀W₀ gives only the slope of the host's gap, on r²SCAN's orbitals and lattice and among 6×6×2 k-points, and warned that its gap or screening isn't converged. Each relaxed cell was searched for lower electronic states, with an open shell's net spin held. A strained one starts from the unstrained structure and magnetic order, so another form may come lower under strain. Dipoles come from the stress less the perfect supercell's, averaged over the defect's own symmetry. Charged formation energies have Kumagai and Oba's correction, with r²SCAN's static permittivity and its slope in the strain. Their dipoles take the band edge's own slope, in place of the program's estimated offset.", "known_error": "Against measurements, and as a share of their mean size, HSE06 missed the volumes of 12 dopants in Si, Ge, GaAs and diamond by 20% on average, the pressure shifts of 16 levels in Si, Ge, GaAs and InP by 19%, and the traceless dipoles of 6 defects in Si and diamond by 26%, with every clear sign right. Most of those levels' shifts are largely the band's own. No other host was checked, and so no oxide or nitride.", "definitions": "Strain and stress are positive in tension. The conventional cell's a lies along x and its b in the plane of x and y, and tensors are listed as xx, yy, zz, yz, xz and xy. The elastic dipole is minus the formation energy's slope in the strain, with the atoms' chemical potentials fixed. The relaxation volume is that energy's slope in the pressure, where 1 Å³ is 6.24 meV/GPa. It's the crystal's change of volume at a fixed number of sites. An atom's listed neighbours are only its nearest, and may leave out bonds that are over about a tenth longer. So these volumes and the series leave out the new site that a vacancy's atom may take elsewhere, which its formation volume and enthalpy would include. A charged defect's values depend on where its electrons go, and have the Fermi level tied to the valence band's top unless they name the conduction band. Where a strain splits either edge, dipoles and slopes take its mean, while the series takes the highest valence state and the lowest conduction one. Under biaxial strain the crystal is a film on the named plane with a free face, and under uniaxial stress a bar along the named direction with free sides, both by linear elasticity. Slopes are for the printed orientation under each equivalent plane or direction. The series takes at each sign the one that lowers the energy most, as if the defect could turn. Each charge is oriented and turned by itself, so the difference of two charges' printed slopes needn't be a level's. The values hold only for the printed form and its copies under the host's symmetry. Any form on an unlike site or along an unlike bond (basal instead of along c, or the reverse) wasn't strained, though it can lie close in energy and have slopes of the other sign.", "notes": ["By the search it can also take the charge +3, at which it wasn't strained."], "host_crystal": {"space_group": "P6_3mc", "a_b_c_Å": {"HSE06": [3.185, 3.185, 5.178], "DD-r²SCAN": [3.171, 3.171, 5.157], "r²SCAN": [3.184, 3.184, 5.184]}, "volume_per_atom_Å3": {"HSE06": 11.37, "DD-r²SCAN": 11.23, "r²SCAN": 11.38}, "bulk_modulus_GPa": {"HSE06": 199, "DD-r²SCAN": 209, "r²SCAN": 196}, "elastic_constants_in_HSE06_GPa": {"C11": 368, "C12": 134, "C13": 96, "C33": 402, "C44": 101, "C66": 117}, "band_gap_eV": {"HSE06": 3.22, "DD-r²SCAN": 3.81, "r²SCAN": 2.37}, "gap_under_pressure_meV_per_GPa": {"HSE06": 38.6, "DD-r²SCAN": 37.6, "r²SCAN": 35.7, "G₀W₀": 46.2}, "dipole_to_add_per_unit_charge_for_the_conduction_band_in_HSE06_eV": [5.9, 5.9, 11.2, 0.0, 0.0, 0.0]}, "states": [{"charge": 2, "net_spin_μB": 1, "structure_in_HSE06": {"point_group_within_0.04_Å": "m", "in_words": "One In has 3 N at 2.09 to 2.11 Å, and lies on a site of Ga, which in the perfect crystal has 4 neighbours at a mean 1.95 Å. A site of N, which in the perfect crystal has 4 neighbours at a mean 1.95 Å, is empty, with 1 In at 1.85 Å and 3 Ga at 2.22 to 2.31 Å from its middle. The host's other largest moves are Ga by 0.36 Å. The largest moments, in μB, are 0.24 on In, 0.11 on Ga and 0.11 on Ga.", "nearest_atoms_Å": ["In 0.00 -0.88 0.30", "N -1.70 -1.91 -0.35", "N 1.70 -1.91 -0.35", "N 0.00 -0.93 2.41", "Ga -1.82 1.91 0.44", "Ga 1.82 1.91 0.44", "Ga 0.00 0.86 -2.61"]}, "Bader_charges_and_volumes_in_HSE06": "In +1.20 e and 18.6 Å³; the perfect host's Ga +1.69 e and 9.1 Å³; the perfect host's N -1.69 e and 13.7 Å³", "elastic_dipole_eV": {"HSE06": [16.6, 12.7, 10.2, 1.7, 0.0, 0.0], "DD-r²SCAN": [17.0, 13.1, 10.4, 1.7, 0.0, 0.0], "r²SCAN": [16.6, 12.7, 9.9, 1.7, 0.0, 0.0]}, "relaxation_volume_Å3": {"HSE06": 10.6, "DD-r²SCAN": 10.3, "r²SCAN": 10.7}, "relaxation_volume_with_the_Fermi_level_at_the_conduction_band_Å3": {"HSE06": 23.0, "DD-r²SCAN": 22.4, "r²SCAN": 22.1}, "slopes_of_the_formation_energy": {"meV_per_%_of_biaxial_strain": {"(0 0 1)": {"HSE06": -243, "DD-r²SCAN": -251, "r²SCAN": -247}}, "meV_per_%_of_strain_under_uniaxial_stress": {"[1 0 0]": {"HSE06": -108, "DD-r²SCAN": -110, "r²SCAN": -109}, "[1 1 0], [0 1 0]": {"HSE06": -70, "DD-r²SCAN": -71, "r²SCAN": -70}}}}, {"charge": 1, "net_spin_μB": 0, "structure_in_HSE06": {"point_group_within_0.1_Å": "m", "in_words": "One In has 3 N at 2.14 to 2.15 Å, and lies 0.29 Å from a site of Ga, which in the perfect crystal has 4 neighbours at a mean 1.95 Å. A site of N, which in the perfect crystal has 4 neighbours at a mean 1.95 Å, is empty, with 1 In at 1.66 Å and 3 Ga at 2.05 to 2.12 Å from its middle.", "nearest_atoms_Å": ["In 0.00 -0.78 0.27", "Ga -1.68 1.74 0.41", "Ga 1.68 1.74 0.41", "Ga 0.00 0.77 -2.39", "N -1.67 -1.99 -0.31", "N 1.67 -1.99 -0.31", "N 0.00 -1.02 2.41"]}, "Bader_charges_and_volumes_in_HSE06": "In +1.00 e and 18.0 Å³", "elastic_dipole_eV": {"HSE06": [7.7, 4.3, 5.4, 1.6, 0.0, 0.0], "DD-r²SCAN": [7.9, 4.5, 5.5, 1.6, 0.0, 0.0], "r²SCAN": [7.9, 4.4, 5.4, 1.7, 0.0, 0.0]}, "relaxation_volume_Å3": {"HSE06": 4.7, "DD-r²SCAN": 4.6, "r²SCAN": 4.8}, "relaxation_volume_with_the_Fermi_level_at_the_conduction_band_Å3": {"HSE06": 10.9, "DD-r²SCAN": 10.6, "r²SCAN": 10.5}, "slopes_of_the_formation_energy": {"meV_per_%_of_biaxial_strain": {"(0 0 1)": {"HSE06": -94, "DD-r²SCAN": -97, "r²SCAN": -98}}, "meV_per_%_of_strain_under_uniaxial_stress": {"[1 0 0]": {"HSE06": -54, "DD-r²SCAN": -56, "r²SCAN": -56}, "[1 1 0], [0 1 0]": {"HSE06": -21, "DD-r²SCAN": -21, "r²SCAN": -21}}}}, {"charge": 0, "net_spin_μB": 1, "structure_in_HSE06": {"point_group_within_0.04_Å": "m", "in_words": "One In has 3 N at 2.15 to 2.20 Å and 1 Ga at 2.85 Å, and lies 0.36 Å from a site of Ga, which in the perfect crystal has 4 neighbours at a mean 1.95 Å. A site of N, which in the perfect crystal has 4 neighbours at a mean 1.95 Å, is empty, with 1 In at 1.60 Å and 3 Ga at 1.96 to 2.02 Å from its middle. The largest moments, in μB, are 0.21 on Ga, 0.12 on Ga, 0.12 on Ga and 0.10 on In.", "nearest_atoms_Å": ["In 0.00 -0.77 0.23", "Ga -1.55 1.74 0.50", "Ga 1.55 1.74 0.49", "Ga 0.00 0.66 -2.24", "N -1.68 -2.02 -0.28", "N 1.68 -2.02 -0.28", "N 0.00 -1.02 2.41"]}, "Bader_charges_and_volumes_in_HSE06": "In +1.10 e and 16.4 Å³", "elastic_dipole_eV": {"HSE06": [1.8, 3.8, 10.7, 4.7, 0.0, 0.0], "DD-r²SCAN": [1.6, 3.7, 11.1, 4.8, 0.0, 0.0], "r²SCAN": [1.8, 3.4, 10.9, 4.5, 0.0, 0.0]}, "relaxation_volume_Å3": {"HSE06": 4.4, "DD-r²SCAN": 4.2, "r²SCAN": 4.4}, "slopes_of_the_formation_energy": {"meV_per_%_of_biaxial_strain": {"(0 0 1)": {"HSE06": -4, "DD-r²SCAN": 1, "r²SCAN": -1}}, "meV_per_%_of_strain_under_uniaxial_stress": {"[1 0 0]": {"HSE06": 12, "DD-r²SCAN": 15, "r²SCAN": 10}, "[1 1 0], [0 1 0]": {"HSE06": -8, "DD-r²SCAN": -7, "r²SCAN": -6}}}}], "levels": [{"transition": "(+2/+1)", "notes": ["In r²SCAN it lies outside the gap."], "above_the_valence_band_eV": {"HSE06": 0.0, "DD-r²SCAN": 0.17, "r²SCAN": -0.53}, "growth_of_its_distance_from_the_valence_band_meV_per_GPa": {"HSE06": -37, "DD-r²SCAN": -36, "r²SCAN": -37}, "growth_of_its_distance_from_the_conduction_band_meV_per_GPa": {"HSE06": 75, "DD-r²SCAN": 74, "r²SCAN": 72}}, {"transition": "(+1/0)", "notes": ["In r²SCAN it lies outside the gap."], "above_the_valence_band_eV": {"HSE06": 3.08, "DD-r²SCAN": 3.26, "r²SCAN": 2.41}, "growth_of_its_distance_from_the_valence_band_meV_per_GPa": {"HSE06": -2, "DD-r²SCAN": -2, "r²SCAN": -3}, "growth_of_its_distance_from_the_conduction_band_meV_per_GPa": {"HSE06": 41, "DD-r²SCAN": 40, "r²SCAN": 38}}], "agreement_of_the_methods": "Each of the defect's volumes and slopes has 3 methods. Of the 15 that aren't close to zero, they agree on every sign, and their range is a median 3% of the largest size. They agree on the order of the charges' volumes.", "series_in_HSE06": {"hydrostatic_pressure": {"volume_change_%": [-1.5, 0.0, 1.5], "pressure_GPa": [3.09, 0.0, -2.88], "band_gap_eV": [3.341, 3.225, 3.11], "charge_+2": {"change_in_formation_energy_meV": [192, 0, -199], "the_same_at_the_conduction_band_meV": [424, 0, -429], "mean_distance_from_In_to_its_3_nearest_N_Å": [2.091, 2.098, 2.106], "mean_distance_from_an_empty_site_of_N_to_its_neighbours_Å": [2.122, 2.149, 2.176]}, "charge_+1": {"change_in_formation_energy_meV": [83, 0, -91], "the_same_at_the_conduction_band_meV": [199, 0, -206], "mean_distance_from_In_to_its_3_nearest_N_Å": [2.133, 2.143, 2.154], "mean_distance_from_an_empty_site_of_N_to_its_neighbours_Å": [1.945, 1.969, 1.992]}, "charge_0": {"change_in_formation_energy_meV": [78, 0, -86], "mean_distance_from_In_to_its_3_nearest_N_Å": [2.157, 2.168, 2.179], "mean_distance_from_an_empty_site_of_N_to_its_neighbours_Å": [1.867, 1.886, 1.907]}, "(+2/+1)_above_the_valence_band_eV": [-0.105, 0.005, 0.113], "notes": ["At -1.5%, (+2/+1) lies in the valence band, so the charge +2 isn't stable in the gap there, though the supercell holds it."], "(+1/0)_above_the_valence_band_eV": [3.071, 3.076, 3.081]}, "biaxial_strain_on_(0 0 1)": {"strain_%": [-2.0, -1.0, 0.0, 1.0, 2.0], "stress_GPa": [-9.77, -4.71, 0.0, 4.37, 8.4], "volume_change_per_unit_strain": 1.52, "band_gap_eV": [3.321, 3.282, 3.225, 3.094, 2.944], "rise_of_the_valence_top_beyond_its_mean_slope_meV": [15, 4, 0, 62, 137], "charge_+2": {"change_in_formation_energy_meV": [461, 237, 0, -132, -262], "the_same_at_the_conduction_band_meV": [653, 351, 0, -394, -824], "mean_distance_from_In_to_its_3_nearest_N_Å": [2.083, 2.091, 2.098, 2.106, 2.114], "mean_distance_from_an_empty_site_of_N_to_its_neighbours_Å": [2.099, 2.124, 2.149, 2.175, 2.202]}, "charge_+1": {"change_in_formation_energy_meV": [163, 88, 0, -43, -94], "the_same_at_the_conduction_band_meV": [259, 145, 0, -174, -375], "mean_distance_from_In_to_its_3_nearest_N_Å": [2.123, 2.133, 2.143, 2.153, 2.162], "mean_distance_from_an_empty_site_of_N_to_its_neighbours_Å": [1.93, 1.948, 1.969, 1.99, 2.011]}, "charge_0": {"change_in_formation_energy_meV": [-63, -14, 0, -22, -81], "mean_distance_from_In_to_its_3_nearest_N_Å": [2.149, 2.159, 2.168, 2.175, 2.182], "mean_distance_from_an_empty_site_of_N_to_its_neighbours_Å": [1.852, 1.869, 1.886, 1.906, 1.927]}, "(+2/+1)_above_the_valence_band_eV": [-0.294, -0.144, 0.005, 0.094, 0.173], "notes": ["At -2% and -1%, (+2/+1) lies in the valence band, so the charge +2 isn't stable in the gap there, though the supercell holds it.", "At +1% and +2%, (+1/0) lies in the conduction band, so the charge 0 isn't stable in the gap there, though the supercell holds it."], "(+1/0)_above_the_valence_band_eV": [2.85, 2.974, 3.076, 3.097, 3.089]}, "uniaxial_stress_along_[1 0 0]_unless_another_is_named": {"strain_%": [-1.0, 0.0, 1.0], "stress_GPa": [-3.15, 0.0, 3.02], "volume_change_per_unit_strain": 0.52, "band_gap_eV": [3.206, 3.225, 3.166], "rise_of_the_valence_top_beyond_its_mean_slope_meV": [39, 0, 36], "charge_+2": {"direction": ["[1 1 0]", null, "[1 0 0]"], "change_in_formation_energy_meV": [142, 0, -43], "the_same_at_the_conduction_band_meV": [104, 0, -161], "mean_distance_from_In_to_its_3_nearest_N_Å": [2.096, 2.098, 2.102], "mean_distance_from_an_empty_site_of_N_to_its_neighbours_Å": [2.142, 2.149, 2.16]}, "charge_+1": {"direction": ["[1 1 0]", null, "[1 0 0]"], "change_in_formation_energy_meV": [57, 0, -24], "the_same_at_the_conduction_band_meV": [38, 0, -82], "mean_distance_from_In_to_its_3_nearest_N_Å": [2.141, 2.143, 2.148], "mean_distance_from_an_empty_site_of_N_to_its_neighbours_Å": [1.963, 1.969, 1.978]}, "charge_0": {"direction": ["[1 0 0]", null, "[1 1 0]"], "change_in_formation_energy_meV": [-18, 0, -14], "mean_distance_from_In_to_its_3_nearest_N_Å": [2.162, 2.168, 2.169], "mean_distance_from_an_empty_site_of_N_to_its_neighbours_Å": [1.877, 1.886, 1.892]}, "(+2/+1)_above_the_valence_band_eV": [-0.08, 0.005, 0.025], "notes": ["At -1%, (+2/+1) lies in the valence band, so the charge +2 isn't stable in the gap there, though the supercell holds it."], "(+1/0)_above_the_valence_band_eV": [3.001, 3.076, 3.085]}}, "run_times": ["HSE06 relaxation and search for lower states of the perfect supercell, in the DFT code (300 atoms): 44 s on one H100.", "HSE06 relaxation and search for lower states, in the DFT code, 3 runs (299 atoms): 43 to 57 s each on one H100.", "HSE06 relaxations and searches for lower states under strain of the perfect supercell, in the DFT code, 4 runs (300 atoms): 83 to 145 s each on one H200.", "HSE06 relaxations and searches for lower states under strain, in the DFT code, 3 runs (299 atoms): 282 to 377 s each on one H100.", "DD-r²SCAN relaxation and search for lower states of the perfect supercell, in the DFT code (300 atoms): 58 s on one H200.", "DD-r²SCAN relaxation and search for lower states, in the DFT code, 3 runs (299 atoms): 60 to 103 s each on one H100.", "r²SCAN relaxation and search for lower states of the perfect supercell, in the DFT code (300 atoms): 103 s on 32 vCPUs (AMD EPYC).", "r²SCAN relaxation and search for lower states, in the DFT code, 3 runs (299 atoms): 159 to 374 s each on 32 vCPUs (AMD EPYC, Intel Xeon)."]}